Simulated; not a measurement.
{"reaction": "TaCl5 + CH3C(O)OH → Ta(CH3C(O)O)Cl4 + HCl", "what": "Protolysis in the gas: the CH3C(O)O of CH3C(O)OH takes the place of Cl on Ta, and that leaves with its H.", "abbreviations": {"CH3C(O)O": "acetate"}, "about": "One reaction of two uncharged molecules in the gas. The first is a precursor for atomic layer or chemical vapour deposition, a fragment of one or the product of its earlier exchanges, and the other a co-reactant, etchant, by-product or radical that it may meet. Such reactions run where doses overlap, and are only analogues of those on a surface. The reaction was listed by rule, so the same pair may react faster in another way, and its molecules may never have been made. Each is taken as a monomer, though some, such as BH3 and many of Al's, dimerise. Formulas show which atoms are joined, and no multiple bonds.", "method": {"program": "PySCF 2.15.1, in Gaussian basis sets with density fitting. Elements beyond Kr have scalar-relativistic core potentials, and lighter ones no relativity.", "search": "The learned potential OrbMol-v2 searched each molecule's shapes, conformers and spins. It sought the path from random guesses with the bonds half made, and by drawing the free molecules together, and followed each saddle down on both sides. Isomers of one complex are taken to interconvert freely.", "structures": "The lowest few forms of each molecule and the lowest path's saddles were relaxed in ωB97X-D3(BJ), in def2-TZVP with def2-SVP on C and H. So were that path's intermediates, and the reactants' complex and the deepest one where the potential binds them by over 34 kJ/mol, in one whole spin. That functional also gave the harmonic vibrations (by finite differences), the dipoles, the Mayer bond orders and the Hirshfeld charges, whose free atoms are spherical, spin-restricted Hartree–Fock ones.", "energies": "Single points on those structures in def2-TZVPD, with no counterpoise correction. ωB97M-V is the main method, and each molecule has the spin that is lowest in it. Open shells are unrestricted, and so is a singlet saddle, pair's complex or molecule with a partly filled d shell, where ωB97X-D3(BJ) finds that lower. Those states were tested for stability only in that functional, from which the others start. The d⁰ molecules of Cr, Ru and Os were tested too, unless a doubt says otherwise, but are taken as open shells only where all four functionals prefer that by 8 kJ/mol or more, since exact exchange favours it. Other singlet molecules are restricted and untested. r²SCAN has no exact exchange, and usually puts barriers too low. Spin–orbit coupling is left out, but for the levels of free O, OH and halogen atoms, which are from separate first-order PBE0 runs in our DFT code.", "CCSD(T)": "On restricted Hartree–Fock orbitals with a frozen core, in def2-TZVPP, plus MP2's change on going to def2-QZVPP. It isn't extrapolated to a complete basis. Transition metals' outer s and p shells, and the d shells of Ga to Br and In to I, are correlated in these valence bases with no counterpoise correction, which overbinds their saddles and complexes (by up to 26 kJ/mol, or 39%, in a few tests in MP2).", "thermal_terms": "Ideal gases at 1 bar, of rigid rotors with unscaled harmonic vibrations, each in one conformer. The entropy of modes under about 100 cm⁻¹ is damped by Grimme's formula. All the methods share these terms.", "rates": "Transition-state theory from the free reactants over each saddle, with Eckart's tunnelling. That is in series with their meeting, as hard spheres 5 Å across, and with the products' parting, by detailed balance with such a meeting (or for a single product, with its falling apart at kT/h). They're forward rates, in the limit of high pressure, with any complex in a steady state. An error of 10 kJ/mol changes one eightfold at 300 °C. The shared entropies' error can be tenfold too, and isn't in the spread."}, "known_errors": ["Against measurements on small molecules, ωB97M-V missed three of our five marks. Its reaction enthalpies are off by 7 kJ/mol on average (8%) in 27 cases with no transition metal, which passed, and by 20 (24%) in 14 with one, which missed. Its 16 rates of abstraction are off threefold on average, which passed. Its 12 other rates are off twentyfold, and their changes between like cases by 106%, which missed. The worst are its only two of transition metals: Ti(NMe2)4 with NH3 is ten million times too slow, for no known reason, and Fe(CO)4 with H2, which changes spin, 20,000 times too fast. Its 20 activation energies are off by 7 kJ/mol (42%), which missed. In that order CCSD(T), which lacks that Ti case, is off by 6%, 16%, elevenfold, eightfold and 21%. Four more cases have no calculated rate. Nearly all the rates are of silanes and germanes, and none is of Mo, W, Ru, Rh or Ir, nor of an exchange between centres, a silylation, an addition to an oxo or a transfer of O.", "In 47 random cases with a rate, most of them small, a separate search from other random starts gave one over ten times higher in 1 (2%), by 300,000 times, and over ten times lower in 2.", "DFT refines only the potential's lowest saddle for a stage, unless that fails. "], "molecules": {"TaCl5": {"spin": "singlet", "reacting_bonds": ["Ta–Cl 2.27 Å, order 1.22"], "charges_e": ["Ta +0.61"], "dipole_D": 0.0, "symmetry_number": 6}, "CH3C(O)OH": {"spin": "singlet", "reacting_bonds": ["H–O 0.97 Å, order 0.95"], "dipole_D": 1.77, "symmetry_number": 1}, "Ta(CH3C(O)O)Cl4": {"spin": "singlet", "reacting_bonds": ["Ta–O 2.14 Å, order 0.61; summed over that group's 2 donor atoms, 1.21"], "charges_e": ["Ta +0.63"], "dipole_D": 3.5, "symmetry_number": 2}, "HCl": {"spin": "singlet", "reacting_bonds": ["H–Cl 1.28 Å, order 0.99"], "dipole_D": 1.26, "symmetry_number": 1}}, "reaction_enthalpy_at_298_K_kJ_mol": {"ωB97M-V": -44.4, "PW6B95-D3(BJ)": -35.8, "PBE0-D3(BJ)": -30.5, "r²SCAN-D4": -39.1, "CCSD(T)": -49.2, "range": "18.7 kJ/mol, 47% of their mean size", "signs": "agree"}, "of_which_zero_point_kJ_mol": -11.6, "reaction_entropy_at_298_K_J_mol_K": -28.9, "ωB97M-V_reaction_free_energy_at_1_bar_kJ_mol": {"100 °C": -33.4, "200 °C": -30.4, "300 °C": -27.5, "400 °C": -24.7}, "paths": [{"whole_spin": "singlet", "tries": 192, "path": "The lowest found. A lower one may exist.", "stages": [{"saddle_between": "the reactants' complex and the products' complex, by descents in DFT", "imaginary_mode_cm-1": "126i", "enthalpy_over_the_free_reactants_at_298_K_kJ_mol": {"ωB97M-V": -12.6, "PW6B95-D3(BJ)": -5.1, "PBE0-D3(BJ)": -1.6, "r²SCAN-D4": -6.2, "CCSD(T)": -14.8, "range": "13.2 kJ/mol, 164% of their mean size", "signs": "too near zero to tell"}, "of_which_zero_point_kJ_mol": -8.0, "entropy_at_298_K_J_mol_K": -153.7, "parting": ["Ta–Cl 2.82 Å, order 0.33", "H–O 4.04 Å, order 0.00"], "forming": ["Ta–O 1.89 Å, order 1.08; summed over that group's 2 donor atoms, 1.11", "H–Cl 1.29 Å, order 0.94"], "charge_on_the_first_reactants_atoms_e": 0.01, "structure_Å": "Ta 0.00 0.00 0.00; Cl -0.89 -2.10 0.35; Cl 2.33 -1.39 0.73; Cl 1.58 1.74 -0.17; Cl -1.87 1.12 -0.59; Cl -0.05 0.43 2.28; C 1.29 0.44 -3.78; H 2.05 0.34 -4.57; H 0.29 0.27 -4.19; H 1.32 1.46 -3.36; C 1.57 -0.53 -2.67; O 0.58 -0.52 -1.72; O 2.51 -1.26 -2.57; H 2.87 -0.41 1.36"}], "lowest_complexes_found": [{"what": "the reactants' complex", "enthalpy_over_the_free_reactants_at_298_K_kJ_mol": {"ωB97M-V": -101.0, "PW6B95-D3(BJ)": -94.2, "PBE0-D3(BJ)": -95.9, "r²SCAN-D4": -99.6, "range": "6.8 kJ/mol, 7% of their mean size", "signs": "agree"}, "entropy_at_298_K_J_mol_K": -162.8, "parting": ["Ta–Cl 2.41 Å, order 0.88", "H–O 0.99 Å, order 0.87"], "forming": ["Ta–O 2.17 Å, order 0.45", "H–Cl 2.07 Å, order 0.15"], "charge_on_the_first_reactants_atoms_e": -0.24}]}], "rates": {"°C": [100, 200, 300, 400], "log10_rate_constant_cm3_per_molecule_and_s": {"ωB97M-V": [-12.8, -13.0, -13.1, -13.1], "PW6B95-D3(BJ)": [-13.8, -13.8, -13.8, -13.7], "PBE0-D3(BJ)": [-14.3, -14.2, -14.1, -14.0], "r²SCAN-D4": [-13.6, -13.7, -13.7, -13.6], "CCSD(T)": [-12.4, -12.7, -12.9, -13.0], "range": [1.9, 1.5, 1.2, 1.0]}, "ωB97M-V_log10_chance_per_collision": [-3.2, -3.5, -3.7, -3.7], "ωB97M-V_limited_at_300_°C_by": "a saddle", "ωB97M-V_tunnelling_factor_at_the_highest_saddle": [1.0, 1.0, 1.0, 1.0]}, "doubts": ["Some of these results are doubtful; see the notes after them."], "notes_on_the_results": {"doubts": ["On the potential the singlet saddle's descent towards the products stops in a strained form, about 25 kJ/mol over them. The way between the two wasn't sought, so the barrier may be higher.", "Its highest saddle lies below the free reactants in electronic energy, where transition-state theory overstates the rate. No barrier was sought on the way into the complex before it."]}, "run_times": ["search over shapes, conformers and spins, with the learned potential OrbMol-v2, 4 runs (2 to 12 atoms): 10 to 41 s each on 4 vCPUs (AMD EPYC, Intel Xeon).", "ωB97X-D3(BJ) relaxations and vibrations, and single points in four functionals, in PySCF (6 atoms): 623 s on 8 vCPUs (AMD EPYC).", "ωB97X-D3(BJ) relaxations and vibrations, and single points in four functionals, in PySCF, 2 runs (2 to 8 atoms): 8 to 142 s each on 4 vCPUs (AMD EPYC).", "ωB97X-D3(BJ) relaxations and vibrations, and single points in four functionals, in PySCF (12 atoms): 1,112 s on 16 vCPUs (AMD EPYC).", "search for a reaction's path, with the learned potential OrbMol-v2, 2 runs (14 atoms): 344 to 576 s each on 16 vCPUs (AMD EPYC).", "ωB97X-D3(BJ) saddle search and vibrations, and single points in four functionals, in PySCF (14 atoms): 4,416 s on 16 vCPUs (AMD EPYC).", "ωB97X-D3(BJ) relaxation of a complex, its vibrations, and single points in four functionals, in PySCF (14 atoms): 1,336 s on 16 vCPUs (AMD EPYC).", "CCSD(T) in a triple-zeta basis, and MP2 in that and a quadruple-zeta one, in PySCF, 2 runs (12 to 14 atoms): 2,483 to 8,080 s each on 32 vCPUs (AMD EPYC).", "CCSD(T) in a triple-zeta basis, and MP2 in that and a quadruple-zeta one, in PySCF (6 atoms): 460 s on 16 vCPUs (AMD EPYC).", "CCSD(T) in a triple-zeta basis, and MP2 in that and a quadruple-zeta one, in PySCF (8 atoms): 94 s on 8 vCPUs (AMD EPYC).", "CCSD(T) in a triple-zeta basis, and MP2 in that and a quadruple-zeta one, in PySCF (2 atoms): 4 s on 4 vCPUs (AMD EPYC)."]}